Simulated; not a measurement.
{"formula": "Ti3V2Ga6", "space_group": "Pmmn", "property": "orbital make-up of the electronic states", "method": {"name": "r²SCAN, with Löwdin's projections of the states", "program": "our DFT code", "known_error": "In our tests on 61 crystals, our DFT code and VASP agreed within 0.05 eV on a centre and 1 point on a share nine times in ten, but another choice of orbitals often changes a share by 10 to 60% of itself, and typically moves a centre by 0.1 eV, or by 0.3 for an early metal's d and 0.7 for a metal's p."}, "notes": ["Our DFT code projects the states on free atoms' orbitals, made orthogonal by Löwdin's method, and our own script averages over energy, so counts and shares are approximate.", "A shell's centre is the mean energy of the middle 80% of its filled states, over all its element's atoms, and its marks are the means around their 10% and 90% points. Its count includes its share of the bonds, so a formally empty shell has one too.", "Energies are from the Fermi level, and states are counted down to −17 eV. A shell may have gaps between its marks, so its centre is a mean and needn't be a level. Weight in a distant band can pull a mark far out, and the centre too.", "Densities of states are of both spins, and are converged to about 5%, except beside narrow peaks and in dips. Those at the Fermi level are averaged over about 0.1 eV, so beside a steep edge they take in its tail.", "The rest of the states lies in shells that aren't named, such as most elements' outer s, or in no orbital, as between the atoms. Most metals' empty p shells aren't projected on, so their neighbours' counts and shares take in part of that weight."], "caution": "The crystal's structure or ground state is in some doubt; see the notes after the results.", "structure": {"origin_choice": 2, "cell": {"a": 5.253, "b": 8.602, "c": 7.526}, "sites": [["Ti", "2a", 0.25, 0.25, 0.2084], ["Ti", "4e", 0.25, 0.5238, 0.653], ["V", "4c", 0, 0, 0], ["Ga", "2a", 0.25, 0.25, 0.8591], ["Ga", "2b", 0.25, 0.75, 0.9173], ["Ga", "4e", 0.25, 0.5503, 0.2863], ["Ga", "4f", 0.008, 0.25, 0.5245]], "relaxed_in": "r²SCAN", "starting_structure": "a guess, made by putting other elements into another crystal's structure, and relaxing or resizing it with learned potentials"}, "values": {"filled_shells": {"Ti 3d": {"electrons_per_atom": 3.0, "centre_eV": -1.6, "lower_mark_eV": -4.8, "upper_mark_eV": -0.3}, "V 3d": {"electrons_per_atom": 3.9, "centre_eV": -1.45, "lower_mark_eV": -3.7, "upper_mark_eV": -0.4}, "Ga 4s": {"electrons_per_atom": 1.1, "centre_eV": -6.61, "lower_mark_eV": -9.9, "upper_mark_eV": -3.0}, "Ga 4p": {"electrons_per_atom": 2.3, "centre_eV": -3.25, "lower_mark_eV": -7.9, "upper_mark_eV": -0.9}}, "states_at_the_fermi_level_per_eV_per_atom": 0.61, "mean_states_per_eV_per_atom_in_ranges_from_the_fermi_level": {"−1.5 to 0 eV": 0.76, "−0.3 to 0 eV": 0.55, "0 to 0.3 eV": 0.47, "0 to 1.5 eV": 0.69}, "shares_at_the_fermi_level_percent": {"Ti 3d": 51, "V 3d": 30, "Ga 4p": 15, "Ga 4s": 1, "the rest": 3}, "states_at_the_fermi_level_per_eV_per_atom_of_its_element": {"Ti 3d": 1.14, "V 3d": 0.99, "Ga 4s": 0.016, "Ga 4p": 0.16}}, "ground_state": {"method": "r²SCAN", "program": "our DFT code", "energy_above_hull_meV_per_atom": 3, "magnetic_order": "antiferromagnetic"}, "notes_on_the_results": {"notes": ["Within 1.5 eV of the Fermi level the density of states, per eV and atom and averaged over about 0.1 eV, is highest (1.15) at the upper end of that range. Within 1.5 eV of the Fermi level it is lowest (0.31) at +0.30 eV.", "The remaining notes are on the crystal's structure and ground state.", "Only some starts reach its moments, and DFT often gives such a metal moments that the real one lacks, so this one's may not be real."]}, "run_times": {"this_property": ["Our DFT code, r²SCAN single point with density of states (22 atoms, 140 k-points, 936-point k-mesh for the density of states, spin-polarised): 13 min on 16 vCPUs (Intel Xeon)."]}}